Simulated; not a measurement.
{"property": "local vibrational modes of a defect", "host": "zinc-blende GaP", "formula": "GaP", "defect": "P on a site of Ga", "symbol": "P_Ga", "charge": "0", "space_group_of_the_host": "F-43m", "series": ["Local modes of an atom on a site of Ga in zinc-blende GaP", "Local modes of P_Ga in zinc-blende GaP, by charge", "Local modes of P_Ga(0) across hosts"], "method": "Every value is calculated by DFT, and not measured, in the plane-wave PAW program VASP 6.6.1, and is in the meta-GGA r²SCAN unless it's under another method's name. The cell has 64 sites, on the lattice of r²SCAN in our DFT code, with a shifted 2×2×2 k-mesh, a cutoff of 500 eV and the PAW files Ga_d_GW and P_GW. Each run began with a rough one in PBEsol. The form and spin that it starts from were the lowest at this charge in HSE06, in a search of many sites, shapes and spins in our DFT code, in which this charge is stable for some Fermi levels. That leaves out states whose carrier spreads into the host's bands. Such a search misses a lower form in about 4% of cases. r²SCAN relaxed that start, and moved the light atom (P#1) by ±0.02 Å along three axes. The other force constants began as the perfect supercell's in r²SCAN, with guessed springs for new bonds. Those that a local mode needs were then calculated, by further moves along it, until at least 95% of it lay along calculated moves. That analysis is by our own code. To compare methods, r²SCAN, the screened hybrid HSE06 and the GGAs PBEsol and RPBE were each set to relax the defect in a cell of 64 sites with one k-point, and to move it there along the highest of those modes, up to three (only the highest of a degenerate set), allowing for a small change in their shape. All keep that one lattice. Each method's own would change its values. There is no dispersion term, spin–orbit coupling, temperature or zero-point expansion of the lattice.", "lab_check": "For modes of heavier atoms, r²SCAN passed a check against 45 measured lines in semiconductors, with none in an oxide. It found no mode for one. Its harmonic values of the rest were 2.0% off on average and 9% at worst, and its changes between defects in one host were 8% off, with the right sign in 269 of the 270 that were over 3%. HSE06 was about 2% off, and PBEsol and RPBE 3 to 4% too low. Over both H and heavier atoms, 45 isotope shifts were 4.6% off. Most of the measured lines were read in abstracts, reviews and tables, and no mode in a gap of the host's bands was among them.", "known_error": "No larger cell was tried in this host. In silicon, a cell of this size with this k-mesh mostly gave wavenumbers up to 3% lower than one of 216 sites, and another structure for H beside Pt or Ag. Harder PAW files at 950 eV changed 115 defects' modes by 0.5% on average and 7% at most. Moving every atom changed three defects' by at most 0.2%. A mode near a band's edge can count as local in one cell and not in another, and one can be missed if it's weakly localised, above all in a gap, or if it lies mostly on a displaced neighbour. Under 1,000 cm⁻¹ HSE06's values, which come from its forces, are now and then rough. ", "definitions": "A local mode here lies outside the perfect crystal's phonon bands (over 1% above their top, or in a gap and 2.5% clear of them), and has at least 30% of its kinetic energy on the light atoms and their neighbours. The defect's other atoms may have modes of their own, which are given apart, and only where they were calculated and lie over 2% above the bands. The point group is that of the atoms within about 3 Å of the defect, to 0.05 Å. Modes that it makes degenerate are given as one, at their mean, since the cell's shape and its k-points can split them, and can lower the point group too. Wavenumbers are harmonic unless they're called anharmonic, and are for each element's commonest isotope. Whether a mode shows in infrared absorption or Raman scattering isn't calculated. A light atom's force constants and own wavenumbers are with every other atom held, along its three principal axes, and aren't lines of a spectrum. Its quartiles are those of the wavenumbers among which its kinetic energy along that axis is shared once all atoms move. Inside the host's bands these are rough, since they rest mostly on the perfect crystal's force constants, and are no sharp lines. A small v is a vacancy.", "structure_in_r²SCAN": {"shape": "One P lies between the sites, with 3 P at 2.23 Å. A 4-fold site of Ga is empty, 1.21 Å from the P.", "point_group": "C3v", "atoms_Å": {"P#1": "0.000 0.000 0.000", "P#2": "-0.669 -2.018 0.669", "P#3": "2.018 0.669 0.669", "P#4": "-0.668 0.670 -2.018"}, "largest_force_left_eV/Å": 0.008}, "electrons_in_r²SCAN": {"net_spin_μB": 0, "least_gap_within_one_spin_at_the_k_point_eV": 1.64, "energies_of_other_net_spins_above_it_unrelaxed_with_64_sites_and_one_k_point_eV": {"2 μB": 1.61}}, "top_of_the_host's_phonon_bands_in_r²SCAN": "398 cm⁻¹, from the force constants of a perfect cell of 216 sites. Those lack the long-range field of the longest longitudinal optical waves, which may lie higher, or in a gap. Without that field a gap among the optical bands can also close, and a mode in it then isn't listed.", "local_modes": [{"r²SCAN_wavenumber_cm⁻¹": 449, "degeneracy": 2, "split_in_this_cell_into_cm⁻¹": [450, 449], "lies": "13% above the host's phonon bands", "shares_of_its_kinetic_energy": {"P#1": 0.5, "P#3": 0.15, "P#4": 0.15, "P#2": 0.15}, "by_method_with_64_sites_and_one_k_point_cm⁻¹": {"r²SCAN": 455, "HSE06": 473, "PBEsol": 442, "RPBE": 453}, "methods'_range_as_%_of_their_mean": 6.7}, {"r²SCAN_wavenumber_cm⁻¹": 316, "degeneracy": 2, "split_in_this_cell_into_cm⁻¹": [316, 315], "lies": "in the gap between the host's phonon bands, from 255 to 329 cm⁻¹", "motion": "It's mostly a motion of other atoms, with under a tenth of its kinetic energy on P#1.", "shares_of_its_kinetic_energy": {"P#4": 0.19, "P#2": 0.16, "P#3": 0.16, "P#1": 0.04}, "by_method_with_64_sites_and_one_k_point_cm⁻¹": {"r²SCAN": 318, "HSE06": 322, "PBEsol": 306, "RPBE": 309}, "methods'_range_as_%_of_their_mean": 5.3}, {"r²SCAN_wavenumber_cm⁻¹": 306, "degeneracy": 1, "lies": "in the gap between the host's phonon bands, from 255 to 329 cm⁻¹", "motion": "It's mostly a motion of other atoms, with under a tenth of its kinetic energy on P#1.", "shares_of_its_kinetic_energy": {"P#3": 0.26, "P#2": 0.24, "P#4": 0.22, "P#1": 0.03}, "moves_for_a_longest_of_1": {"P#1": "-0.20 0.21 0.17", "P#2": "-0.66 -0.22 0.69", "P#3": "0.21 0.69 0.69", "P#4": "-0.63 0.63 -0.26"}, "changes_of_bonds_with_those_moves": {"P#1–P#4": 0.64, "P#1–P#2": 0.68, "P#1–P#3": 0.67}, "by_method_with_64_sites_and_one_k_point_cm⁻¹": {"r²SCAN": 306, "HSE06": 310, "PBEsol": 293, "RPBE": 298}, "methods'_range_as_%_of_their_mean": 5.6}], "light_atoms_in_r²SCAN": [{"atom": "P#1", "neighbours_Å": {"P#4": 2.228, "P#2": 2.228, "P#3": 2.228}, "principal_axes": [{"axis": "-0.05 0.68 -0.73", "force_constant_eV/Å²": 14.2, "own_wavenumber_cm⁻¹": 353, "quartiles_cm⁻¹": [200, 390, 450]}, {"axis": "0.82 0.45 0.37", "force_constant_eV/Å²": 14.2, "own_wavenumber_cm⁻¹": 353, "quartiles_cm⁻¹": [200, 390, 450]}, {"axis": "0.58 -0.58 -0.58", "force_constant_eV/Å²": 5.12, "own_wavenumber_cm⁻¹": 212, "quartiles_cm⁻¹": [200, 200, 200]}]}], "bonds_by_method_with_64_sites_and_one_k_point_Å": {"mean from P#1 to P#4, P#2 and P#3": {"r²SCAN": 2.226, "HSE06": 2.221, "PBEsol": 2.238, "RPBE": 2.232}}, "host_crystal": {"primitive_cell_Å": ["2.7260 -2.7260 0.0000", "-2.7260 0.0000 -2.7260", "2.7260 2.7260 0.0000"], "supercell_matrices": {"64 sites": [[-2, -4, -2], [-2, 0, 2], [-2, 0, -2]]}}, "run_times": ["r²SCAN relaxation, force constants and local modes, in VASP, in the small cell, on a 2×2×2 k-mesh (64 atoms): 4,505 s on 32 vCPUs (AMD EPYC).", "r²SCAN relaxation and displacements, in VASP, in the small cell (64 atoms): 1,075 s on 16 vCPUs (Intel Xeon).", "HSE06 relaxation and displacements, in VASP, in the small cell (64 atoms): 2,042 s on 32 vCPUs (Intel Xeon).", "PBEsol relaxation and displacements, in VASP, in the small cell (64 atoms): 415 s on 16 vCPUs (AMD EPYC).", "RPBE relaxation and displacements, in VASP, in the small cell (64 atoms): 785 s on 16 vCPUs (AMD EPYC).", "r²SCAN single point at another spin, in VASP, in the small cell (64 atoms): 151 s on 16 vCPUs (Intel Xeon)."]}